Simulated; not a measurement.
{"series": "Thermal ALD on Ni₂Al₃(10-11) from NiCp(NO)", "what_changes": "the co-reactant", "about": "These values are gathered from the members' own records, and the series may have further members that aren't given here. A pair of members is compared in the methods that have both. The methods disagree on it if two put it in opposite orders, each by more than any stated margin, and it's otherwise too close to tell if one is within that margin. Signs are counted likewise. A percentage is null where the mean size is within the margin. Agreement between methods doesn't show that they're right.", "quantities": [{"quantity": "the width of the film's window of self-limited growth up to 400 °C, in K (25 for each temperature in it)", "methods_and_checks": ["Our own mean-field simulations of thermal ALD on one face of the film, every 25 °C from 50 to 650 °C, with rate constants from plane-wave DFT: rev-vdW-DF2's structures and vibrations, and each functional's single points. Doses are 10 Pa of the precursor for 2 s and 100 Pa of each co-reactant for 10 s. optB88-vdW is close kin to rev-vdW-DF2, and RPBE has no dispersion, which can give a molecule a false barrier to landing. The model has only the film's own surface and buries free carbon only where a quantity says so, so it can miss the decomposition that ends a real window. It assumes that by-products never return, so that an uphill cycle can run, that a dose of Si or B limits itself, and that just one layer of a compound film can react in a cycle, and mixes freely. It also assumes that H and a co-reactant's own species don't crowd the precursor's, though in DFT's layers they do. Many windows rest on that, so a note gives rev-vdW-DF2's value with shared crowding where it differs. Each cycle has its own list of steps, whose choice can change a carbon-bearing precursor's growth hundreds of times, and decide whether there is any. A full layer can jam, since a step's products need their whole size in it, which can give a false lack of growth. Growth can be very sensitive to those sizes: making one residue 7% smaller cut one cycle's a hundredfold, and giving fragments that differ only in H their own sizes, in place of one, moved some onsets by over 200 K, in several functionals alike. Growth counts as the film's where it's near its composition, the precursor doesn't go on depositing with its residues, and no one foreign solid stays favoured, with over one atom a nm² of its foreign elements on the face, through all the doses (in unlimited growth, the precursor's) of the last cycle, or of most of the last ones where they swing. One usually is after some dose, so a real film may be impure. Growth doesn't count as self-limited where a longer dose of the precursor, or of a co-reactant with Al or Zn, was found to raise the deposit steeply, to several layers. All four functionals put every checked deposition from a halide, a carbonyl or RuO4 too far uphill, by about half of its enthalpy's mean size, so a lack of growth, or etching, may be false even where they agree. This model missed our pass mark against published processes (70% of each outcome right, and temperatures within 50 K, better than guessing their median and 75% in order). So did an earlier version, whose cases guided its changes. It ran at its own doses, on flat faces, and is fitted to no case, but wasn't built blind to any. Growth counted, self-limited or not, at any temperature that the paper tried, unless one foreign solid stayed favoured. The figures are rev-vdW-DF2's. Its new cases are too few for a pass. Of 6 processes that grew the metal, it grew it in 3, but all of those are just old cases with one more dose. In 6 that grew an oxide or a nitride, it grew no metal, but nothing else either. For 7 precursors, its temperatures of decomposition were a mean 219 K from the published ones (42% of the absolute temperature; +162 K with its sign), or 120 K (23%; +40 K) if their carbon can become graphite, against 85 K for guessing their median. Many of the published ones are only upper bounds, and one is disputed. On the old cases, which are no test of the changes, it grew the metal in 19 of the 24 that did (RPBE in 4, and rev-vdW-DF2 in 2 if every adsorbate crowds every other), and wrongly in 3 of the 11 that didn't. It was off by 78 K (16%; +58 K) in 18 lowest reported temperatures of growth, against 47 K for guessing, and by 267 K (50%; +255 K) in 8 of decomposition, or 126 K (24%; +37 K) with graphite, against 86 K. Temperatures outside 50 to 650 °C count as those ends, and without graphite 9 of the 15 precursors didn't decompose below 650 °C. Most of the processes that grew the metal burn the ligands of Ru, Rh or Ir, and none confirms the model's growth from a chloride, or of a silicide or an aluminide. The model also missed our pass mark on published processes for Co, Cu, Ni, Pt, W and four nitrides, with no silicide or aluminide among them. They were listed beforehand, but the model was then changed after runs on closely related cycles, and a few weren't calculated. In rev-vdW-DF2 it grew the metal in 13 of 15 that did (7 if every adsorbate crowds every other, and 4 in RPBE), though two of those were only a Cu precursor's own decomposition. The count stayed at 13 until more of nitrogen's steps were added, which made it 14, but that came after these results had been seen, so the gain is no test. It grew the metal in just 2 of 12 more that had been set aside as poorer tests. It grew a conducting nitride in 2 of 10 that did, and only from 450 °C. Of 28 that gave an oxide, another nitride or nothing, it wrongly grew the conductor in 11 (4 with that crowding), and nothing in 14. With O₂ or O₃ as the only co-reactant, all 12 processes of Co, Cu, Ni and W really gave oxides, but it gave the metal in 7. It was off by a mean 122 K (23% of the absolute temperature; +89 K with its sign) in 11 lowest reported temperatures of growth, most of all on the nitrides, against 79 K for guessing their median. In 11 temperatures of decomposition, many only bounds and none on Cu or Ni, it was off by 264 K (51%; +264 K), or 135 K (26%; +84 K) with graphite, against 66 K. Those figures count as 650 °C the 2 that didn't grow below that, and the 7 that didn't decompose (1 with graphite)."], "members": [{"member": "Al(C2H5)3", "note": "Any metal from the precursor by itself grows at this compound face's rates, though it would soon cover the face, so such growth may be false. The precursor's carbon has no sink in the model's main runs, so any that stays shuts the face, and limits the growth by assumption. A lack of deposition by the precursor alone, or a window's upper end, is therefore no sign that it's stable. In the other limit, if its carbon can also become graphite with no barrier, which may be too easy, the precursor alone still stops up to 650 °C in rev-vdW-DF2. Other residues, or fragments that don't reach bare C, can still shut the face, so that is no sign of stability either.", "rev-vdW-DF2": 0.0, "r²SCAN+rVV10": 0.0, "optB88-vdW": 0.0, "RPBE": 0.0}, {"member": "Al(CH3)2Cl and then H2", "note": "Any metal from the precursor by itself grows at this compound face's rates, though it would soon cover the face, so such growth may be false. The precursor's carbon has no sink in the model's main runs, so any that stays shuts the face, and limits the growth by assumption. A lack of deposition by the precursor alone, or a window's upper end, is therefore no sign that it's stable. In the other limit, if its carbon can also become graphite with no barrier, which may be too easy, the precursor alone still stops up to 650 °C in rev-vdW-DF2. Other residues, or fragments that don't reach bare C, can still shut the face, so that is no sign of stability either. Near or below the simulated amounts of O*, DFT's layers rebuild the face or react, so their saturation is unsure, and a real face may go on reacting.", "rev-vdW-DF2": 0.0, "r²SCAN+rVV10": 0.0, "optB88-vdW": 0.0, "RPBE": 0.0}, {"member": "Al(CH3)3", "note": "Any metal from the precursor by itself grows at this compound face's rates, though it would soon cover the face, so such growth may be false. The precursor's carbon has no sink in the model's main runs, so any that stays shuts the face, and limits the growth by assumption. A lack of deposition by the precursor alone, or a window's upper end, is therefore no sign that it's stable. In the other limit, if its carbon can also become graphite with no barrier, which may be too easy, the precursor alone still stops up to 650 °C in rev-vdW-DF2. Other residues, or fragments that don't reach bare C, can still shut the face, so that is no sign of stability either.", "rev-vdW-DF2": 0.0, "r²SCAN+rVV10": 0.0, "optB88-vdW": 0.0, "RPBE": 0.0}, {"member": "Al(CH3)3 and then H2", "note": "Any metal from the precursor by itself grows at this compound face's rates, though it would soon cover the face, so such growth may be false. The precursor's carbon has no sink in the model's main runs, so any that stays shuts the face, and limits the growth by assumption. A lack of deposition by the precursor alone, or a window's upper end, is therefore no sign that it's stable. In the other limit, if its carbon can also become graphite with no barrier, which may be too easy, the precursor alone still stops up to 650 °C in rev-vdW-DF2. Other residues, or fragments that don't reach bare C, can still shut the face, so that is no sign of stability either. Near or below the simulated amounts of O*, DFT's layers rebuild the face or react, so their saturation is unsure, and a real face may go on reacting.", "rev-vdW-DF2": 0.0, "r²SCAN+rVV10": 0.0, "optB88-vdW": 0.0, "RPBE": 0.0}, {"member": "Al(CH3CH(CH2)CH3)3", "note": "Any metal from the precursor by itself grows at this compound face's rates, though it would soon cover the face, so such growth may be false. The precursor's carbon has no sink in the model's main runs, so any that stays shuts the face, and limits the growth by assumption. A lack of deposition by the precursor alone, or a window's upper end, is therefore no sign that it's stable. In the other limit, if its carbon can also become graphite with no barrier, which may be too easy, the precursor alone still stops up to 650 °C in rev-vdW-DF2. Other residues, or fragments that don't reach bare C, can still shut the face, so that is no sign of stability either.", "rev-vdW-DF2": 0.0, "r²SCAN+rVV10": 0.0, "optB88-vdW": 0.0, "RPBE": 0.0}, {"member": "Al(N(CH3)2)3 and then H2", "note": "Any metal from the precursor by itself grows at this compound face's rates, though it would soon cover the face, so such growth may be false. The precursor's carbon has no sink in the model's main runs, so any that stays shuts the face, and limits the growth by assumption. A lack of deposition by the precursor alone, or a window's upper end, is therefore no sign that it's stable. In the other limit, if its carbon can also become graphite with no barrier, which may be too easy, the precursor alone still stops up to 650 °C in rev-vdW-DF2. Other residues, or fragments that don't reach bare C, can still shut the face, so that is no sign of stability either. Near or below the simulated amounts of N* and O*, DFT's layers rebuild the face or react, so their saturation is unsure, and a real face may go on reacting.", "rev-vdW-DF2": 0.0, "r²SCAN+rVV10": 0.0, "optB88-vdW": 0.0, "RPBE": 0.0}, {"member": "AlCl3 and then H2", "note": "Any metal from the precursor by itself grows at this compound face's rates, though it would soon cover the face, so such growth may be false. The precursor's carbon has no sink in the model's main runs, so any that stays shuts the face, and limits the growth by assumption. A lack of deposition by the precursor alone, or a window's upper end, is therefore no sign that it's stable. In the other limit, if its carbon can also become graphite with no barrier, which may be too easy, the precursor alone still stops up to 650 °C in rev-vdW-DF2. Other residues, or fragments that don't reach bare C, can still shut the face, so that is no sign of stability either. Near or below the simulated amounts of O*, DFT's layers rebuild the face or react, so their saturation is unsure, and a real face may go on reacting.", "rev-vdW-DF2": 0.0, "r²SCAN+rVV10": 0.0, "optB88-vdW": 0.0, "RPBE": 0.0}, {"member": "AlH(CH3)2", "note": "Any metal from the precursor by itself grows at this compound face's rates, though it would soon cover the face, so such growth may be false. The precursor's carbon has no sink in the model's main runs, so any that stays shuts the face, and limits the growth by assumption. A lack of deposition by the precursor alone, or a window's upper end, is therefore no sign that it's stable. In the other limit, if its carbon can also become graphite with no barrier, which may be too easy, the precursor alone still stops up to 650 °C in rev-vdW-DF2. Other residues, or fragments that don't reach bare C, can still shut the face, so that is no sign of stability either.", "rev-vdW-DF2": 0.0, "r²SCAN+rVV10": 0.0, "optB88-vdW": 0.0, "RPBE": 0.0}, {"member": "AlH3(N(CH3)3)", "note": "Any metal from the precursor by itself grows at this compound face's rates, though it would soon cover the face, so such growth may be false. The precursor's carbon has no sink in the model's main runs, so any that stays shuts the face, and limits the growth by assumption. A lack of deposition by the precursor alone, or a window's upper end, is therefore no sign that it's stable. In the other limit, if its carbon can also become graphite with no barrier, which may be too easy, the precursor alone still stops up to 650 °C in rev-vdW-DF2. Other residues, or fragments that don't reach bare C, can still shut the face, so that is no sign of stability either. Near or below the simulated amounts of N* and O*, DFT's layers rebuild the face or react, so their saturation is unsure, and a real face may go on reacting.", "rev-vdW-DF2": 0.0, "r²SCAN+rVV10": 0.0, "optB88-vdW": 0.0, "RPBE": 0.0}, {"member": "AlI3 and then H2", "note": "Any metal from the precursor by itself grows at this compound face's rates, though it would soon cover the face, so such growth may be false. The precursor's carbon has no sink in the model's main runs, so any that stays shuts the face, and limits the growth by assumption. A lack of deposition by the precursor alone, or a window's upper end, is therefore no sign that it's stable. In the other limit, if its carbon can also become graphite with no barrier, which may be too easy, the precursor alone still stops up to 650 °C in rev-vdW-DF2. Other residues, or fragments that don't reach bare C, can still shut the face, so that is no sign of stability either. Near or below the simulated amounts of O*, DFT's layers rebuild the face or react, so their saturation is unsure, and a real face may go on reacting.", "rev-vdW-DF2": 0.0, "r²SCAN+rVV10": 0.0, "optB88-vdW": 0.0, "RPBE": 0.0}], "agreement": {"margin": 25.0, "all methods but RPBE": {"on_each_member's_sign": {"agree": 0, "disagree": 0, "too_close_to_tell": 10}, "on_each_pair's_order": {"agree": 0, "disagree": 0, "too_close_to_tell": 45}}, "all methods": {"on_each_member's_sign": {"agree": 0, "disagree": 0, "too_close_to_tell": 10}, "on_each_pair's_order": {"agree": 0, "disagree": 0, "too_close_to_tell": 45}}, "r²SCAN+rVV10 against rev-vdW-DF2": {"on_each_member's_sign": {"agree": 0, "disagree": 0, "too_close_to_tell": 10}, "on_each_pair's_order": {"agree": 0, "disagree": 0, "too_close_to_tell": 45}, "mean_difference": 0.0, "mean_absolute_difference_as_percent_of_the_mean_size": null, "mean_absolute_difference_in_changes_between_members_as_percent_of_their_mean_size": null}, "optB88-vdW against rev-vdW-DF2": {"on_each_member's_sign": {"agree": 0, "disagree": 0, "too_close_to_tell": 10}, "on_each_pair's_order": {"agree": 0, "disagree": 0, "too_close_to_tell": 45}, "mean_difference": 0.0, "mean_absolute_difference_as_percent_of_the_mean_size": null, "mean_absolute_difference_in_changes_between_members_as_percent_of_their_mean_size": null}, "RPBE against rev-vdW-DF2": {"on_each_member's_sign": {"agree": 0, "disagree": 0, "too_close_to_tell": 10}, "on_each_pair's_order": {"agree": 0, "disagree": 0, "too_close_to_tell": 45}, "mean_difference": 0.0, "mean_absolute_difference_as_percent_of_the_mean_size": null, "mean_absolute_difference_in_changes_between_members_as_percent_of_their_mean_size": null}}}]}